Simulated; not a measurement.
{"series": "Core-level shifts of Hf in bixbyite In₂O₃", "what_changes": "its site, its partner and the charge", "about": "These values are gathered from the members' own records, and the series may have further members that aren't given here. A pair of members is compared in the methods that have both. The methods disagree on it if two put it in opposite orders, each by more than any stated margin, and it's otherwise too close to tell if one is within that margin. Signs are counted likewise. A percentage is null where the mean size is within the margin. Agreement between methods doesn't show that they're right.", "quantities": [{"quantity": "its Hf 4f shift, against the line of Hf_In(+1) in the same crystal, in eV", "methods_and_checks": ["Each is a ΔSCF shift in VASP, with a whole core hole, on r²SCAN's structure in a cell of 160 sites, and is positive for a higher binding energy. A small v is a vacancy. This method missed its lab check: r²SCAN's shifts of hosts' atoms were a mean 56% off those measured for the same bonds at surfaces, at interfaces and in films, mostly too large at charged defects and too small at neutral ones, and its shifts of guests were 89% off. That of Si–H in silicon had the wrong sign, and no metal's line was checked. In our tests on a few gas molecules, this PAW file for Hf, with its frozen core, made Hf 4f shifts from the HfO₂ molecule's line about 0.3 eV (19%) larger than all-electron ΔSCF's in PySCF."], "members": [{"member": "Al_In–Hf_In(+1)", "note": "The Hf has 6 O at 2.05 to 2.18 Å. The site of In that holds Al is of kind 1 of 2, which has 6 O at 2.18 Å in the perfect crystal. The site of In that holds Hf is of kind 2 of 2, which has 6 O at 2.13 to 2.23 Å in the perfect crystal.", "r²SCAN": -0.02, "HSE06": -0.02, "PBEsol": -0.01}, {"member": "Ga_In–Hf_In(+1)", "note": "The Hf has 6 O at 2.06 to 2.18 Å. The site of In that holds Ga is of kind 1 of 2, which has 6 O at 2.18 Å in the perfect crystal. The site of In that holds Hf is of kind 2 of 2, which has 6 O at 2.13 to 2.23 Å in the perfect crystal.", "r²SCAN": -0.03, "HSE06": -0.03, "PBEsol": -0.02}, {"member": "Hf_In–F_i(0)", "note": "The Hf has 6 O at 2.06 to 2.19 Å and 1 F at 2.10 Å. The site of In that holds Hf is of kind 2 of 2, which has 6 O at 2.13 to 2.23 Å in the perfect crystal.", "r²SCAN": -0.34, "HSE06": -0.36, "PBEsol": -0.33}, {"member": "Hf_In–Mg_In(0)", "note": "The Hf has 6 O at 2.04 to 2.18 Å. The site of In that holds Hf is of kind 2 of 2, which has 6 O at 2.13 to 2.23 Å in the perfect crystal. The site of In that holds Mg is of kind 1 of 2, which has 6 O at 2.18 Å in the perfect crystal.", "r²SCAN": -0.44, "HSE06": -0.45, "PBEsol": -0.42}, {"member": "Hf_In–N_O(0)", "note": "The Hf has 1 N at 2.07 Å and 5 O at 2.07 to 2.21 Å. The site of In that holds Hf is of kind 2 of 2, which has 6 O at 2.13 to 2.23 Å in the perfect crystal.", "r²SCAN": -0.84, "HSE06": -0.86, "PBEsol": -0.76}, {"member": "Hf_In–O_i(+1)", "note": "The Hf has 7 O at 2.08 to 2.19 Å. The site of In that holds Hf is of kind 2 of 2, which has 6 O at 2.13 to 2.23 Å in the perfect crystal.", "r²SCAN": -0.16, "HSE06": -0.16, "PBEsol": -0.17}, {"member": "Hf_In–O_i(-1)", "note": "The Hf has 7 O at 2.02 to 2.34 Å. The site of In that holds Hf is of kind 2 of 2, which has 6 O at 2.13 to 2.23 Å in the perfect crystal.", "r²SCAN": -1.09, "HSE06": -1.13, "PBEsol": -1.02}, {"member": "Hf_In–Zn_In(0)", "note": "The Hf has 6 O at 2.03 to 2.19 Å. The site of In that holds Hf is of kind 2 of 2, which has 6 O at 2.13 to 2.23 Å in the perfect crystal. The site of In that holds Zn is of kind 1 of 2, which has 6 O at 2.18 Å in the perfect crystal.", "r²SCAN": -0.49, "HSE06": -0.5, "PBEsol": -0.46}, {"member": "Hf_In–v_In(-2)", "note": "The Hf has 6 O at 1.97 to 2.24 Å. The empty site of In is of kind 1 of 2, which has 6 O at 2.18 Å in the perfect crystal. The site of In that holds Hf is of kind 2 of 2, which has 6 O at 2.13 to 2.23 Å in the perfect crystal.", "r²SCAN": -1.34, "HSE06": -1.37, "PBEsol": -1.29}], "agreement": {"margin": 0.1, "all methods": {"on_each_member's_sign": {"agree": 7, "disagree": 0, "too_close_to_tell": 2}, "on_each_pair's_order": {"agree": 33, "disagree": 0, "too_close_to_tell": 3}}, "HSE06 against r²SCAN": {"on_each_member's_sign": {"agree": 7, "disagree": 0, "too_close_to_tell": 2}, "on_each_pair's_order": {"agree": 33, "disagree": 0, "too_close_to_tell": 3}, "mean_difference": -0.0144, "mean_absolute_difference_as_percent_of_the_mean_size": 2.7, "mean_absolute_difference_in_changes_between_members_as_percent_of_their_mean_size": 3.0}, "PBEsol against r²SCAN": {"on_each_member's_sign": {"agree": 7, "disagree": 0, "too_close_to_tell": 2}, "on_each_pair's_order": {"agree": 33, "disagree": 0, "too_close_to_tell": 3}, "mean_difference": 0.03, "mean_absolute_difference_as_percent_of_the_mean_size": 6.1, "mean_absolute_difference_in_changes_between_members_as_percent_of_their_mean_size": 6.4}}}]}